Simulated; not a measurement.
{"series": "O replaced by 2 X (2.5 per nm², or 3/4 for each (1×1) cell of the unreconstructed face (a tetragonal cell, with twice the cubic one's area)), on bare tetragonal SrTiO₃(001), SrO-ended", "what_changes": "the halogen X", "about": "These values are gathered from the members' own records, and the series may have further members that aren't given here. A pair of members is compared in the methods that have both. The methods disagree on it if two put it in opposite orders, each by more than any stated margin, and it's otherwise too close to tell if one is within that margin. Signs are counted likewise. A percentage is null where the mean size is within the margin. Agreement between methods doesn't show that they're right.", "quantities": [{"quantity": "the mean energy of O(surface) + 2 HX(g) → 2 X(surface) + H₂O(g), in eV", "methods_and_checks": ["r²SCAN+rVV10, on the lowest structures that a search on learned potentials and DFT's relaxations found. A mean or a change counts from the starting surface. RPBE, rev-vdW-DF2 and HSE06 are single points on the r²SCAN+rVV10 structures and lattice, and of those only rev-vdW-DF2 has dispersion. The cell keeps the untreated lattice, so a modified layer can be strained. Energies have no zero-point, thermal or spin–orbit terms, and none is a barrier. These values haven't been checked against measurements."], "members": [{"member": "F", "note": "The added atoms lie on the surface, and break none of its back bonds.", "r²SCAN+rVV10": -2.64, "RPBE": -2.46, "rev-vdW-DF2": -2.47, "HSE06": -2.51}, {"member": "Cl", "note": "Back bonds broken in the cell, besides those of the atoms that were exchanged: 7. Added atoms that lie beneath a neighbour: 1. Atoms other than H, N, O, S and halogens that lie over 1.2 Å from the starting places that they best match: 1 Sr (up to 2.6 Å; 1 lifted by over 1.5 Å, and at most 2.2).", "r²SCAN+rVV10": -3.12, "RPBE": -2.86, "rev-vdW-DF2": -2.9, "HSE06": -3.07}, {"member": "Br", "note": "Back bonds broken in the cell, besides those of the atoms that were exchanged: 8. Added atoms that lie beneath a neighbour: 1. Atoms other than H, N, O, S and halogens that lie over 1.2 Å from the starting places that they best match: 1 Sr (up to 2.8 Å; 1 lifted by over 1.5 Å, and at most 2.3).", "r²SCAN+rVV10": -3.26, "RPBE": -2.87, "rev-vdW-DF2": -2.98, "HSE06": -3.17}], "agreement": {"margin": 0.03, "all methods": {"on_each_member's_sign": {"agree": 3, "disagree": 0}, "on_each_pair's_order": {"agree": 2, "disagree": 0, "too_close_to_tell": 1}}, "RPBE against r²SCAN+rVV10": {"on_each_member's_sign": {"agree": 3, "disagree": 0}, "on_each_pair's_order": {"agree": 2, "disagree": 0, "too_close_to_tell": 1}, "mean_difference": 0.277, "mean_absolute_difference_as_percent_of_the_mean_size": 9.2, "mean_absolute_difference_in_changes_between_members_as_percent_of_their_mean_size": 33.9}, "rev-vdW-DF2 against r²SCAN+rVV10": {"on_each_member's_sign": {"agree": 3, "disagree": 0}, "on_each_pair's_order": {"agree": 3, "disagree": 0}, "mean_difference": 0.223, "mean_absolute_difference_as_percent_of_the_mean_size": 7.4, "mean_absolute_difference_in_changes_between_members_as_percent_of_their_mean_size": 17.7}, "HSE06 against r²SCAN+rVV10": {"on_each_member's_sign": {"agree": 3, "disagree": 0}, "on_each_pair's_order": {"agree": 3, "disagree": 0}, "mean_difference": 0.09, "mean_absolute_difference_as_percent_of_the_mean_size": 3.0, "mean_absolute_difference_in_changes_between_members_as_percent_of_their_mean_size": 12.9}}}, {"quantity": "the rise of the vacuum level over the slab's inside, in eV", "methods_and_checks": [{"for": ["F"], "about": "r²SCAN+rVV10, on the lowest structures that a search on learned potentials and DFT's relaxations found. A mean or a change counts from the starting surface. RPBE, rev-vdW-DF2 and HSE06 are single points on the r²SCAN+rVV10 structures and lattice, and of those only rev-vdW-DF2 has dispersion. The cell keeps the untreated lattice, so a modified layer can be strained. Energies have no zero-point, thermal or spin–orbit terms, and none is a barrier. These values haven't been checked against measurements."}, {"for": ["Cl", "Br"], "about": "r²SCAN+rVV10, on the lowest structures that a search on learned potentials and DFT's relaxations found. A mean or a change counts from the starting surface. RPBE, rev-vdW-DF2 and HSE06 are single points on the r²SCAN+rVV10 structures and lattice, and of those only rev-vdW-DF2 has dispersion. The cell keeps the untreated lattice, so a modified layer can be strained. Energies have no zero-point, thermal or spin–orbit terms, and none is a barrier. These values haven't been checked against measurements. A rebuilt layer's shift of levels depends on the structure that its search ended in, which all the methods share. In 76 such layers a second search moved it by a mean 22% (0.24 eV) in r²SCAN+rVV10, and by up to 2 eV, with a change of sign. It moved 78 plain overlayers' shifts by a mean 4%, and seven of those by 0.05 to 0.5 eV."}], "members": [{"member": "F", "r²SCAN+rVV10": 1.9, "RPBE": 1.84, "rev-vdW-DF2": 1.81, "HSE06": 1.98}, {"member": "Cl", "r²SCAN+rVV10": 2.93, "RPBE": 2.87, "rev-vdW-DF2": 2.78, "HSE06": 3.0}, {"member": "Br", "r²SCAN+rVV10": 3.28, "RPBE": 3.19, "rev-vdW-DF2": 3.09, "HSE06": 3.35}], "agreement": {"margin": 0.03, "all methods": {"on_each_member's_sign": {"agree": 3, "disagree": 0}, "on_each_pair's_order": {"agree": 3, "disagree": 0}}, "RPBE against r²SCAN+rVV10": {"on_each_member's_sign": {"agree": 3, "disagree": 0}, "on_each_pair's_order": {"agree": 3, "disagree": 0}, "mean_difference": -0.07, "mean_absolute_difference_as_percent_of_the_mean_size": 2.6, "mean_absolute_difference_in_changes_between_members_as_percent_of_their_mean_size": 2.2}, "rev-vdW-DF2 against r²SCAN+rVV10": {"on_each_member's_sign": {"agree": 3, "disagree": 0}, "on_each_pair's_order": {"agree": 3, "disagree": 0}, "mean_difference": -0.143, "mean_absolute_difference_as_percent_of_the_mean_size": 5.3, "mean_absolute_difference_in_changes_between_members_as_percent_of_their_mean_size": 7.2}, "HSE06 against r²SCAN+rVV10": {"on_each_member's_sign": {"agree": 3, "disagree": 0}, "on_each_pair's_order": {"agree": 3, "disagree": 0}, "mean_difference": 0.0733, "mean_absolute_difference_as_percent_of_the_mean_size": 2.7, "mean_absolute_difference_in_changes_between_members_as_percent_of_their_mean_size": 0.7}}}, {"quantity": "the energy to take off SrX₂(g), in eV", "methods_and_checks": ["r²SCAN+rVV10. Each value is one local removal from the lowest structure that a search found, with ligands from within 5 Å. What stays behind was only relaxed, so a value is an upper bound, and can jump by several eV between members with the atom that was within reach and how well its hole heals. All the methods share those structures, so their agreement doesn't make such a jump a trend in etching. None has been checked against a measurement. RPBE, rev-vdW-DF2 and HSE06 are single points on the r²SCAN+rVV10 structures and lattice, and of those only rev-vdW-DF2 has dispersion. The cell keeps the untreated lattice, so a modified layer can be strained. Energies have no zero-point, thermal or spin–orbit terms, and none is a barrier."], "members": [{"member": "F", "note": "Bonds cut: 2 Sr–O, 2 Sr–F and 1 Ti–F. It had 2 of its 2 ligands already.", "r²SCAN+rVV10": 4.15, "RPBE": 2.7, "rev-vdW-DF2": 3.72, "HSE06": 3.39}, {"member": "Cl", "note": "Bonds cut: 1 Sr–O and 4 Sr–Cl. It had 2 of its 2 ligands already.", "r²SCAN+rVV10": 3.8, "RPBE": 2.55, "rev-vdW-DF2": 3.54, "HSE06": 3.13}, {"member": "Br", "note": "Bonds cut: 1 Sr–O and 4 Sr–Br. It had 2 of its 2 ligands already.", "r²SCAN+rVV10": 3.66, "RPBE": 2.25, "rev-vdW-DF2": 3.39, "HSE06": 2.9}], "agreement": {"margin": 0.03, "all methods": {"on_each_member's_sign": {"agree": 3, "disagree": 0}, "on_each_pair's_order": {"agree": 3, "disagree": 0}}, "RPBE against r²SCAN+rVV10": {"on_each_member's_sign": {"agree": 3, "disagree": 0}, "on_each_pair's_order": {"agree": 3, "disagree": 0}, "mean_difference": -1.37, "mean_absolute_difference_as_percent_of_the_mean_size": 35.4, "mean_absolute_difference_in_changes_between_members_as_percent_of_their_mean_size": 40.8}, "rev-vdW-DF2 against r²SCAN+rVV10": {"on_each_member's_sign": {"agree": 3, "disagree": 0}, "on_each_pair's_order": {"agree": 3, "disagree": 0}, "mean_difference": -0.32, "mean_absolute_difference_as_percent_of_the_mean_size": 8.3, "mean_absolute_difference_in_changes_between_members_as_percent_of_their_mean_size": 34.7}, "HSE06 against r²SCAN+rVV10": {"on_each_member's_sign": {"agree": 3, "disagree": 0}, "on_each_pair's_order": {"agree": 3, "disagree": 0}, "mean_difference": -0.73, "mean_absolute_difference_as_percent_of_the_mean_size": 18.9, "mean_absolute_difference_in_changes_between_members_as_percent_of_their_mean_size": 18.4}}}]}